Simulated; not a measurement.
{"property": "ideal tensile strength", "host": "Cu", "host_structure": "fcc", "load": "tension along [1 1 0]", "guest": "Au on 1 of 16 Cu sites", "cell": "Cu15Au", "series": ["The ideal strength of fcc Cu in tension along [1 1 0], with a guest on 1 of 16 Cu sites", "The ideal strength of fcc Cu in tension along [1 1 0], by its share of Au on Cu sites"], "definition": "The crystal is stretched along [1 1 0], which is z, with its atoms and the other five stresses relaxed. The x axis is along [0 0 1]. The guests form an ordered, neutral superlattice, whether or not so much would dissolve. Its planes of guests can set the peak, so a random solution's strength may be quite different. The ideal strength is the first peak of the true stress against the engineering strain, along a path that keeps the cell's periodicity and the symmetry that the load leaves. It is an upper bound for a crystal with no defects, and real ones usually fail far below it.", "method": "r²SCAN, PBEsol and RPBE each relaxed the crystal and followed its own path, in VASP 6.6.1 (a patched build), in a cell of 16 atoms with 729 k-points and Methfessel–Paxton smearing of 0.5 eV. All values are from plane waves to 600 eV and the PAW datasets Cu_GW and Au_sv_GW. Stresses were corrected for the basis's Pulay stress. An optimiser of ours relaxed whatever the load's symmetry leaves free, until what was left should change the stress by about 1% or 0.02 GPa, though a point, even the peak, can be some 6% high where the crystal is about to give way. The highest point was then nudged, within that symmetry, and relaxed again more tightly. A fall of under 2% or 0.12 GPa isn't counted as a peak. The peak is the highest calculated point, so its strain can be off by half a step, and its stress can be about 2% low. The runs had no spin. With no load, the cell was also relaxed from a shake, which found nothing over 0.015 eV lower. The pure host's path, on its own usual k-mesh, was tested near its highest stress, and further back if it was unstable there. The test took the phonons by finite displacements (Phonopy), at the 32 wavevectors of a supercell of 32 atoms with 288 k-points, and long waves in every direction from the elastic constants under that stress. It misses instabilities at other wavevectors, and any that has healed by that strain. Wavevectors are in the conventional cell's reciprocal vectors. There is no spin–orbit coupling, zero-point motion or temperature.", "known_errors": "Values of this sort haven't been checked against measurements. In a sample of cases, a finer k-mesh with less smearing moved most peaks by under 1%, but several metals' by up to 7%. Where a curve pauses, the mesh can also decide whether that pause counts as the first peak, and so change the value severalfold. Single points in a second code, our DFT code, on the same structures gave most peak stresses within 2%, and all over 1 GPa within 6%. A metal's first slope is less certain than its peak. In tests of a metal with a guest, the finer mesh moved changes from the pure host of under 20% by up to 2 percentage points, so a smaller change means little.", "peak_stress_GPa": {"r2SCAN": 4.82, "PBEsol": 5.08, "RPBE": 4.0}, "strain_at_the_peak_percent": {"r2SCAN": 7.5, "PBEsol": 7.5, "RPBE": 7.5}, "how_the_path_ends": {"r2SCAN, PBEsol and RPBE": "The stress passes through a smooth peak."}, "earlier_instability": "Whether a distortion that the path forbids sets in earlier wasn't tested. In r²SCAN, in the pure host, no tested phonon or long wave is clearly unstable at a strain of 6.2%, where the stress is 98% of its highest.", "pure_host_peak_stress_on_the_same_k_points_GPa": {"r2SCAN": 5.43, "PBEsol": 5.67, "RPBE": 4.43}, "change_from_the_pure_host_percent": {"r2SCAN": -11.3, "PBEsol": -10.5}, "agreement_on_the_change": "The methods agree on the sign. They span 1.5 percentage points, or 14% of their mean size.", "unstrained_crystal": {"space_group": "Im-3m (229)", "conventional_cell_to_which_the_indices_refer_as_a_mean_over_the_supercell": {"r2SCAN": {"a_ang": 3.617}, "PBEsol": {"a_ang": 3.605}, "RPBE": {"a_ang": 3.715}}, "volume_that_the_guest_adds_good_to_about_1_r2SCAN_ang3": 6.8, "structure_r2SCAN": {"cell_ang": [[3.617, 0.0, 5.115], [3.617, -5.115, 0.0], [3.617, 5.115, 0.0]], "atoms_ang": ["Cu 1.844 1.304 1.304", "Cu 3.617 2.558 2.558", "Cu 5.390 3.811 3.811", "Cu 1.844 -1.304 1.304", "Cu 3.617 0.000 2.507", "Cu 5.461 1.304 3.811", "Cu 3.617 2.507 0.000", "Cu 3.617 -2.558 2.558", "Cu 5.461 -1.304 3.811", "Cu 3.617 0.000 0.000", "Cu 5.390 1.304 1.304", "Cu 5.390 -3.811 3.811", "Cu 3.617 -2.507 0.000", "Cu 5.390 -1.304 1.304", "Cu 7.234 0.000 2.608", "Au 0.000 0.000 0.000"]}}, "path_r2SCAN": {"columns": ["strain_percent", "stress_GPa", "energy_meV_per_atom", "volume_change_percent", "strain_along_x_percent", "strain_along_y_percent", "the_Cu–Cu_bond_that_stretches_most_ang"], "rows": ["0.0 | -0.02 | 0.0 | 0.0 | 0.0 | 0.0 | 2.507", "1.0 | 1.31 | 0.5 | 0.3 | -0.8 | 0.1 | 2.538", "2.5 | 2.89 | 2.9 | 0.7 | -2.1 | 0.3 | 2.584", "5.0 | 4.47 | 9.7 | 1.2 | -4.3 | 0.7 | 2.663", "6.2 | 4.79 | 13.8 | 1.3 | -5.6 | 1.0 | 2.705", "7.5 | 4.82 | 18.0 | 1.4 | -6.9 | 1.4 | 2.748", "8.8 | 4.71 | 22.2 | 1.5 | -8.3 | 1.8 | 2.789", "10.0 | 4.21 | 26.0 | 1.4 | -9.9 | 2.4 | 2.831"]}, "path_PBEsol_strain_percent_and_stress_GPa": "0.0 0.0; 1.0 1.39; 2.5 3.06; 5.0 4.65; 6.2 5.03; 7.5 5.08; 8.8 4.96; 10.0 4.41", "path_RPBE_strain_percent_and_stress_GPa": "0.0 -0.04; 1.0 1.06; 2.5 2.39; 5.0 3.64; 6.2 3.92; 7.5 4.0; 8.8 3.94; 10.0 3.6", "at_the_highest_stress_r2SCAN": {"space_group": "Fmmm (69)", "stresses_xx_yy_zz_yz_xz_xy_GPa_tension_positive": [-0.03, -0.04, 4.82, 0.0, 0.0, 0.0], "bonds_in_the_cell_with_their_lengths_unstrained_and_here_ang": ["2 Cu–Cu: 2.51 to 2.75", "4 Cu–Cu: 2.61 to 2.84", "4 Cu–Cu: 2.56 to 2.75", "4 Cu–Cu: 2.51 to 2.66", "2 Cu–Au: 2.61 to 2.75", "2 Cu–Cu: 2.51 to 2.56", "4 Cu–Cu: 2.51 to 2.54", "7 more sets", "8 Cu–Cu: 2.56 to 2.53", "8 Cu–Cu: 2.51 to 2.46", "8 Cu–Cu: 2.61 to 2.55"], "structure": {"cell_ang": [[3.366, 0.0, 5.499], [3.366, -5.186, 0.0], [3.366, 5.186, 0.0]], "atoms_ang": ["Cu 1.730 1.322 1.419", "Cu 3.366 2.593 2.750", "Cu 5.003 3.864 4.080", "Cu 1.730 -1.322 1.419", "Cu 3.366 0.000 2.748", "Cu 5.096 1.322 4.080", "Cu 3.366 2.559 0.000", "Cu 3.366 -2.593 2.750", "Cu 5.096 -1.322 4.080", "Cu 3.366 0.000 0.000", "Cu 5.003 1.322 1.419", "Cu 5.003 -3.864 4.080", "Cu 3.366 -2.559 0.000", "Cu 5.003 -1.322 1.419", "Cu 6.733 0.000 2.752", "Au 0.000 0.000 0.000"]}}, "run_times": ["r²SCAN relaxation of the crystal, in VASP, 2 runs (1 atoms): 19 to 227 s each on 16 vCPUs (AMD EPYC).", "r²SCAN relaxations of the crystal with its guest, in VASP (16 atoms): 1,555 s on 32 vCPUs (AMD EPYC).", "r²SCAN relaxations along the path, in VASP, 4 runs (16 atoms): 1,509 to 2,429 s each on 32 vCPUs (AMD EPYC, Intel Xeon).", "r²SCAN relaxations along the path, in VASP, 3 runs (1 atoms): 494 to 1,448 s each on 16 vCPUs (AMD EPYC).", "r²SCAN phonons and stiffness of the unstrained crystal, in VASP (32 atoms): 7,975 s on 32 vCPUs (AMD EPYC).", "r²SCAN phonons and stiffness of the strained crystal, in VASP (32 atoms): 3,327 s on 32 vCPUs (AMD EPYC).", "PBEsol relaxation of the crystal, in VASP (16 atoms): 240 s on 32 vCPUs (AMD EPYC).", "PBEsol relaxations along the path, in VASP, 3 runs (16 atoms): 634 to 1,613 s each on 32 vCPUs (AMD EPYC, Intel Xeon).", "PBEsol relaxation of the crystal, in VASP (1 atoms): 31 s on 16 vCPUs (AMD EPYC).", "PBEsol relaxations along the path, in VASP (1 atoms): 369 s on 16 vCPUs (AMD EPYC).", "RPBE relaxation of the crystal, in VASP (16 atoms): 417 s on 32 vCPUs (AMD EPYC).", "RPBE relaxations along the path, in VASP, 2 runs (16 atoms): 1,242 to 1,548 s each on 32 vCPUs (Intel Xeon).", "RPBE relaxation of the crystal, in VASP (1 atoms): 19 s on 16 vCPUs (AMD EPYC).", "RPBE relaxations along the path, in VASP (1 atoms): 271 s on 16 vCPUs (AMD EPYC)."]}